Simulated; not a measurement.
{"formula": "NaEu4S5", "space_group": "I4/m", "property": "Bader charges", "method": {"name": "r²SCAN+rVV10, with Bader's analysis of the density", "program": "our DFT code", "known_error": "In our tests on over 100 crystals, our DFT code's and VASP's mean charges of an element differed by 0.01 e in the median, and by about 0.3 e at most, in perchlorates, where our DFT code's match a calculation with all the electrons."}, "notes": ["A Bader charge is not an oxidation state: in a salt it's usually smaller, and in an alloy it also counts how the atoms share the space.", "Our own script averages the atoms' charges, and gives any maximum of the density on a bond between two like atoms of a non-metal or metalloid to those atoms.", "Electrons between the atoms, as in an electride, count as an atom's unless the density has a maximum there.", "The remaining notes are on the crystal's structure and ground state.", "r²SCAN can make the volume of a compound of divalent Eu 5% too small."], "caution": "The crystal's structure or ground state is in some doubt; see the notes after the results.", "structure": {"cell": {"a": 9.199, "c": 5.802}, "sites": [["Na", "2a", 0, 0, 0], ["Eu", "8h", 0.2035, 0.3986, 0], ["S", "2b", 0, 0, 0.5], ["S", "8h", 0.1021, 0.6937, 0]], "relaxed_in": "r²SCAN+rVV10", "starting_structure": "a guess, made by putting other elements into another crystal's structure, and relaxing or resizing it with learned potentials"}, "values": {"mean_charges_e": {"Na": 0.86, "Eu": 1.58, "S": -1.44}, "mean_basin_volumes_Å3": {"Na": 9.3, "Eu": 19.1, "S": 31.9}}, "ground_state": {"method": "r²SCAN+rVV10", "program": "our DFT code", "energy_above_hull_meV_per_atom": 0, "magnetic_order": "ferromagnetic"}, "notes_on_the_results": {"notes": ["The remaining notes are on the crystal's structure and ground state.", "r²SCAN puts europium's filled 4f states too high, which often closes a gap, and then makes its magnetic order unreliable. In that functional the crystal's electrons nearly fill whole bands, so the real one may well be a semiconductor.", "r²SCAN+rVV10 can choose the wrong magnetic order in a metal."]}, "run_times": {"this_property": ["Our DFT code, r²SCAN+rVV10 single point with Bader charges (10 atoms, 360 k-points, spin-polarised): 55 s on 16 vCPUs (Intel Xeon)."]}}